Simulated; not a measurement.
{"formula": "AcCm3N4", "space_group": "Amm2", "property": "band gap", "method": {"name": "HSE06, without phonons or spin–orbit coupling", "program": "dft"}, "notes": ["HSE06 exaggerates a metal's splitting of the spins, and can make a half-metal of one that really has no such gap, or no moments.", "The calculation keeps the crystal's symmetry, so it could miss a gap that needs orbitals or charges to order, or atoms to pair.", "The remaining notes are on the crystal's structure and ground state.", "Nearly all the compounds of Cm from which the hull is built are copies of like elements' compounds, so a missing competing phase is likelier than usual.", "r²SCAN can choose the wrong magnetic order in a metal."], "caution": "Some of these results are doubtful; see the notes after them.", "values": {"band_gap_eV": 0.0, "gap_of_one_spin_eV": 1.84}, "structure": {"cell": {"a": 3.603, "b": 7.224, "c": 10.688}, "sites": [["Ac", "2a", 0, 0, 0], ["Cm", "2a", 0, 0, 0.4973], ["Cm", "4e", 0.5, 0.2481, 0.2532], ["N", "2a", 0, 0, 0.2439], ["N", "2a", 0, 0, 0.7299], ["N", "4e", 0.5, 0.2369, 0.4699]], "relaxed_in": "r²SCAN", "starting_structure": "a guess, made by putting other elements into a known structure and scaling its cell"}, "ground_state": {"method": "r²SCAN", "program": "dft", "energy_above_hull_meV_per_atom": 52, "band_gap_eV": 0.0, "band_gap_with_spin_orbit_eV": 0.0, "magnetic_order": "ferromagnetic"}, "notes_on_the_results": {"notes": ["The valence and conduction bands overlap, by at least 0.09 eV.", "It is a half-metal in HSE06: the minority spin has a gap of 1.84 eV, with the Fermi level about 1.3 eV above the gap's lower edge.", "In r²SCAN it isn't a half-metal.", "The remaining notes are on the crystal's structure and ground state.", "The crystal's relaxation began in space group Cmmm with 8 atoms in the primitive cell, and didn't keep that symmetry.", "The ground state's bands, in r²SCAN, touch or overlap only slightly, and that functional can close a real gap."], "on_the_method": {"known_error": "In our tests HSE06 and r²SCAN disagreed on which magnets are half-metals, as on Co₂MnSi and Co₂FeSi, and we have no test of one spin's gap against measurement."}}, "run_times": {"this_property": ["HSE06 single point with band energies, 2 runs (8 atoms, 128 k-points, bands at 5 k-points, spin-polarised): 8.9 to 13 min each on 16 vCPUs (Intel Xeon).", "PBEsol+U single point, 3 runs (8 atoms, 16 k-points, spin-polarised): 12 to 14 s each on 4 vCPUs (Intel Xeon), summing to 38 s.", "PBEsol+U search for the lowest filling of the orbitals (8 atoms, 16 k-points, spin-polarised, light settings): 13 s on 4 vCPUs (Intel Xeon).", "Together these used 6.0 vCPU-hours."]}}